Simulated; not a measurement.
{"property": "nucleation of a metal on a surface: a small cluster, flat against heaped", "metal": "Al", "atoms": 4, "substrate": "bare RuAl(110)", "series": ["Al clusters on bare RuAl(110), by the number of atoms", "Clusters of 4 atoms on bare RuAl(110), by the metal", "Clusters of 4 Al atoms, by the substrate"], "slab": "The slab was cut from the bulk crystal, with 4 atomic layers. The lowest 2 are held at the bulk's places. Its cell has 64 atoms. In r²SCAN+rVV10 this slab is slightly lower with weak magnetic moments, which may be an artefact of the functional.", "method": "Plane-wave PAW DFT, with a dipole correction, a 3×3 k-mesh and 0.15 eV of Gaussian smearing, from which the energies are extrapolated to none. PBEsol (cutoff 420 eV) chose the structures. r²SCAN+rVV10 (450 eV) and RPBE (420 eV) relaxed those again wherever they give a value, with no wider search. All are on r²SCAN+rVV10's lattice. In the DFT code each final energy had a search for lower electronic states with collinear spins, which doesn't try every magnetic order. There is no spin–orbit, zero-point or thermal term, and no vibrations were calculated. The free atom is in each method's lowest state, which needn't be the real atom's.", "search": "The learned potentials PET-MAD-S v1.6.0 and PET-OMat-S v1.0.0 (with D3) and a third one relaxed 450 random, grown and altered starts, and any that split or came within 4.3 Å of its periodic image was dropped. PBEsol at 420 eV on a 2×2 k-mesh shifted off Γ began to relax 13 of their low structures, and went on with 4, of which 3 had the full settings. A potential also chose some of the relaxations' steps, but every structure here ends on DFT's own forces (at most 0.06 eV/Å, or 0.08 in the other relaxed methods).", "definitions": "A cluster is heaped if an atom sits on top of others, or stands over 1.2 Å above one and clearly further from the slab, so an upright one counts. Any other is called flat, and can be tilted, puckered or even three-dimensional. Either may be a saddle. One under which a bond of the slab has parted counts apart, as reacted. Reactions, alloying and defects weren't searched for. But for their difference, the energies are of the lower of flat and heaped, and a positive binding is a gain.", "known_errors": "This method missed our own marks against measurements. In r²SCAN+rVV10, dimers' binding on metals had a median error of 47% (0.09 eV; always guessing the measured median gives 34%), too strong in 6 of 14, with the right sign in 10 of 11 changes over 0.1 eV. Lone atoms' binding, nearly all on metals, had a median error of 26% (0.53 eV; always guessing the measured median gives 15%), too strong in 21 of 26, with the right sign in 48 of 62 changes over 0.1 eV. Whether the flat cluster of six is the lower gave the observed wetting in 50 of 59 pairs, and wrongly said 'wets' in 9 and 'does not wet' in 0, while guessing that metals alone are wetted gets 50. No nitride, silica or passivated face was among these. A search of twice the effort from another seed, on 25 random pairs of this sort, ended over 0.1 eV lower for 8 of 129 structures and as much higher for 1 (by at most 1.2 eV, or 11% of that one's binding against free atoms). It found 6 forms that the first hadn't, and missed 3. With a denser mesh (and a metal one layer thicker) or a wider sheet, the binding per atom of 12 clusters of four against free atoms moved by at most 0.09 eV (2%). Heaped less flat moved by at most 0.11 eV (10% of its mean size), but for one case whose new search missed the lowest heap, by 2.0 eV.", "doubts": ["Some of these results are doubtful; see the notes after them."], "energies_eV": {"heaped less flat, for the whole cluster (positive if flat is lower)": {"PBEsol": 1.28, "r²SCAN+rVV10": 1.34, "RPBE": 0.94}, "binding per atom, against lone adatoms": {"PBEsol": -0.06, "r²SCAN+rVV10": -0.03, "RPBE": -0.02}, "binding of the last atom, against a lone adatom": {"PBEsol": -0.28, "r²SCAN+rVV10": -0.25, "RPBE": -0.16}, "energy per atom over the bulk metal": {"PBEsol": -0.71, "r²SCAN+rVV10": -0.77, "RPBE": -0.59}, "binding per atom, against free atoms": {"PBEsol": 4.52, "r²SCAN+rVV10": 4.5, "RPBE": 3.75}, "binding against two clusters, of 2 and 2 atoms": {"PBEsol": -0.29, "r²SCAN+rVV10": -0.26, "RPBE": -0.18}}, "agreement_on_the_sign": {"heaped less flat, for the whole cluster (positive if flat is lower)": "all 3 methods agree", "binding per atom, against lone adatoms": "too close to tell, as a value is within 0.04 eV of zero"}, "structures_in_PBEsol": {"surface_cell_ang": [[11.91, 0.0], [-5.95, 8.42]], "flat": {"shape": "planar", "raised_atoms": 0, "distances_between_neighbours_ang": [2.78, 2.9, 2.98, 3.13], "each_atom's_nearest_in_the_slab_ang": ["Ru 2.42, Ru 2.44, Al 2.71", "Ru 2.44, Ru 2.45, Al 2.72", "Ru 2.38, Ru 2.40", "Ru 2.45, Al 2.75, Al 2.80"], "heights_over_the_clean_slab's_highest_atom_but_H_ang": [1.88, 1.94, 1.88, 2.1], "largest_move_of_a_slab_atom_but_H_ang": 0.14, "bader_charge_e": 3.42, "atoms'_Hirshfeld_moments_muB": [0.0, 0.0, 0.0, 0.0], "moment_of_the_cell_muB": 0.0, "work_function_eV": 4.19, "binding_within_the_cluster_lifted_off_and_frozen_eV": 5.48, "binding_of_that_frozen_cluster_to_the_slab_eV": 12.61, "distance_to_its_periodic_image_ang": 5.8, "atoms_from_its_middle_ang": ["Al 2.61 -0.61 -0.07", "Al -0.29 -0.48 -0.01", "Al -3.40 -0.85 -0.07", "Al 1.08 1.94 0.15"], "nearest_slab_atoms_ang": ["Ru -4.89 -0.86 -1.92", "Ru -1.82 -0.88 -1.87", "Ru 4.15 -0.88 -1.91", "Ru 1.11 -0.89 -1.98", "Ru 1.15 3.29 -1.88", "Al 2.66 1.24 -2.05", "Al -0.39 1.28 -2.08", "Al -3.35 1.24 -1.99", "Al -3.37 -2.98 -1.96", "Al 2.64 -2.97 -1.95", "Al -0.36 -3.01 -1.95"]}, "heaped": {"shape": "three-dimensional", "raised_atoms": 1, "distances_between_neighbours_ang": [2.56, 2.56, 2.62, 3.21, 3.21, 3.39], "each_atom's_nearest_in_the_slab_ang": ["Ru 2.39, Ru 2.50", "Ru 2.39, Ru 2.50", "Ru 3.72", "Ru 2.42, Al 2.75, Al 2.75"], "heights_over_the_clean_slab's_highest_atom_but_H_ang": [1.94, 1.94, 3.73, 2.07], "largest_move_of_a_slab_atom_but_H_ang": 0.13, "bader_charge_e": 2.56, "atoms'_Hirshfeld_moments_muB": [0.0, 0.0, 0.0, 0.0], "moment_of_the_cell_muB": 0.0, "work_function_eV": 4.42, "binding_within_the_cluster_lifted_off_and_frozen_eV": 6.42, "binding_of_that_frozen_cluster_to_the_slab_eV": 10.38, "distance_to_its_periodic_image_ang": 7.1, "atoms_from_its_middle_ang": ["Al -1.70 0.85 -0.48", "Al 1.70 0.85 -0.48", "Al 0.00 0.16 1.31", "Al 0.00 -1.87 -0.35"], "nearest_slab_atoms_ang": ["Ru -3.09 0.97 -2.42", "Ru 3.09 0.96 -2.42", "Ru 0.00 -3.20 -2.37", "Ru 0.00 0.94 -2.32", "Al -1.55 -1.13 -2.50", "Al 1.55 -1.13 -2.50", "Al 1.51 3.05 -2.41", "Al -1.51 3.05 -2.41"]}}, "lone_adatom": {"binding_against_the_free_atom_eV": {"PBEsol": 4.59, "r²SCAN+rVV10": 4.54, "RPBE": 3.77}, "in_PBEsol": {"each_atom's_nearest_in_the_slab_ang": ["Ru 2.39, Ru 2.39"], "heights_over_the_clean_slab's_highest_atom_but_H_ang": [1.83], "largest_move_of_a_slab_atom_but_H_ang": 0.08, "bader_charge_e": 0.98, "atoms'_Hirshfeld_moments_muB": [0.0], "moment_of_the_cell_muB": 0.0, "work_function_eV": 4.56}}, "free_atom's_unpaired_electrons": {"PBEsol": 1.0, "r²SCAN+rVV10": 1.0, "RPBE": 1.0}, "bulk_metal_cohesive_energy_eV": {"PBEsol": 3.81, "r²SCAN+rVV10": 3.74, "RPBE": 3.16}, "clean_slab_in_PBEsol": {"work_function_eV": 4.78}, "other_runs": "Those of the lone adatom, the clean slab and the other references are in this pair's record of two atoms, and each smaller cluster's in its own.", "notes_on_the_results": {"doubts": ["With 4 Al a learned potential gave a lower structure that came too near its periodic image, such as an endless chain, so a larger cell may hold a lower and longer shape.", "The program questioned the state or energy of the lone adatom in r²SCAN+rVV10 (unconfirmed_state), the flat cluster of 3 in r²SCAN+rVV10 (unconfirmed_state), the heaped cluster of 3 in r²SCAN+rVV10 (unconfirmed_state) and the clean slab in r²SCAN+rVV10 (lower_energy_magnetic_state).", "The clean slab is magnetic in r²SCAN+rVV10, which may be an artefact, and the energies there include whatever of that magnetism the metal quenches."]}, "run_times": ["relaxations with a learned potential, and not DFT, 4 runs (68 atoms): 1 to 10 s each on one shared H100.", "search for a cluster's structures on the learned potential PET-MAD-S v1.6.0 (68 atoms): 253 s on 8 vCPUs (Intel Xeon).", "search for a cluster's structures on the learned potential PET-OMat-S v1.0.0 (68 atoms): 201 s on 8 vCPUs (Intel Xeon).", "PBEsol points of a first look at a cluster, in the DFT code, 4 runs (68 atoms): 9 to 11 s each on one H100.", "PBEsol points of a first look at a cluster (first steps chosen on PET-OMat-S v1.0.0, corrected to them), in the DFT code, 5 runs (68 atoms): 15 to 39 s each on one H100.", "PBEsol points of a first look at a cluster (first steps chosen on PET-MAD-S v1.6.0, corrected to them), in the DFT code, 4 runs (68 atoms): 16 to 18 s each on one H100.", "PBEsol points that relax a cluster, with the search for lower states (first steps chosen on PET-OMat-S v1.0.0, corrected to them), in the DFT code (68 atoms): 42 s on one H100.", "PBEsol points that relax a cluster, with the search for lower states (first steps chosen on PET-MAD-S v1.6.0, corrected to them), in the DFT code, 2 runs (68 atoms): 24 to 25 s each on one H100.", "r²SCAN+rVV10 points that relax a cluster, with the search for lower states (first steps chosen on PET-OMat-S v1.0.0, corrected to them), in the DFT code (68 atoms): 48 s on one H100.", "RPBE points that relax a cluster, with the search for lower states (first steps chosen on PET-OMat-S v1.0.0, corrected to them), in the DFT code (68 atoms): 23 s on one H100.", "PBEsol single points of a cluster lifted off its slab, with the search for lower states, in the DFT code, 2 runs (4 atoms): 10 to 15 s each on one H100.", "r²SCAN+rVV10 points that relax a cluster, with the search for lower states (first steps chosen on PET-MAD-S v1.6.0, corrected to them), in the DFT code (68 atoms): 29 s on one H100.", "RPBE points that relax a cluster, with the search for lower states (first steps chosen on PET-MAD-S v1.6.0, corrected to them), in the DFT code (68 atoms): 25 s on one H100."]}